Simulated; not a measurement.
{"series": "Adsorption of the compounds MCl4 on chlorinated rutile TiO₂(110), with 2.6 terminal Cl and 2.6 bridging Cl per nm²", "what_changes": "the central atom M", "about": "These values are gathered from the members' own records, and the series may have further members that aren't given here. A pair of members is compared in the methods that have both. The methods disagree on it if two put it in opposite orders, each by more than any stated margin, and it's otherwise too close to tell if one is within that margin. Signs are counted likewise. A percentage is null where the mean size is within the margin. Agreement between methods doesn't show that they're right.", "quantities": [{"quantity": "adsorption energy, in eV", "methods_and_checks": ["Plane-wave PAW DFT, with one adsorbate in a periodic slab's cell. A learned potential proposed the poses, r²SCAN+rVV10 relaxed the best, and the other functionals took its lowest structure, which they relaxed again on metals and left as it was elsewhere, so another form may be lower in them. Each value is for the lowest structure found in which the adsorbate stays whole, counted from the clean slab and the free adsorbate, and is negative for binding. A member that reacted in every start, or in effect in its lowest structure, is missing. Reactions weren't searched for and no barrier was calculated, so a member with no remark on a lower product may be only metastable too. Members can also differ in their cell, as each one's coverage shows, and unlike surfaces in their slab's thickness and in how fully they're ended."], "members": [{"member": "SiCl4", "note": "0.9 per nm²; Cl partly bonded to the surface's Ti at 3.10 Å; its class is unchecked against measurements", "r²SCAN+rVV10": -0.55, "rev-vdW-DF2": -0.46, "RPBE-D3": -0.46, "HSE06-D3": -0.74, "ωB97M-V": -0.63}, {"member": "TiCl4", "note": "0.9 per nm²; Cl bonded to the surface's Ti at 2.55 Å; its class is unchecked against measurements", "r²SCAN+rVV10": -0.66, "rev-vdW-DF2": -0.46, "RPBE-D3": -0.35, "HSE06-D3": -0.9, "ωB97M-V": -0.69}, {"member": "ZrCl4", "note": "0.9 per nm²; Cl bonded to the surface's Ti at 2.51 Å; its class is unchecked against measurements", "r²SCAN+rVV10": -1.1, "rev-vdW-DF2": -0.85, "RPBE-D3": -0.7, "HSE06-D3": -1.34, "ωB97M-V": -1.18}, {"member": "HfCl4", "note": "0.9 per nm²; Cl bonded to the surface's Ti at 2.38 Å; its class is unchecked against measurements", "r²SCAN+rVV10": -1.06, "rev-vdW-DF2": -0.81, "RPBE-D3": -0.55, "HSE06-D3": -1.33, "ωB97M-V": -1.13}], "agreement": {"margin": 0.05, "all methods": {"on_each_member's_sign": {"agree": 4, "disagree": 0}, "on_each_pair's_order": {"agree": 4, "disagree": 1, "too_close_to_tell": 1}}, "rev-vdW-DF2 against r²SCAN+rVV10": {"on_each_member's_sign": {"agree": 4, "disagree": 0}, "on_each_pair's_order": {"agree": 4, "disagree": 0, "too_close_to_tell": 2}, "mean_difference": 0.198, "mean_absolute_difference_as_percent_of_the_mean_size": 23.4, "mean_absolute_difference_in_changes_between_members_as_percent_of_their_mean_size": 25.9}, "RPBE-D3 against r²SCAN+rVV10": {"on_each_member's_sign": {"agree": 4, "disagree": 0}, "on_each_pair's_order": {"agree": 4, "disagree": 1, "too_close_to_tell": 1}, "mean_difference": 0.328, "mean_absolute_difference_as_percent_of_the_mean_size": 38.9, "mean_absolute_difference_in_changes_between_members_as_percent_of_their_mean_size": 65.9}, "HSE06-D3 against r²SCAN+rVV10": {"on_each_member's_sign": {"agree": 4, "disagree": 0}, "on_each_pair's_order": {"agree": 5, "disagree": 0, "too_close_to_tell": 1}, "mean_difference": -0.235, "mean_absolute_difference_as_percent_of_the_mean_size": 27.9, "mean_absolute_difference_in_changes_between_members_as_percent_of_their_mean_size": 11.7}, "ωB97M-V against r²SCAN+rVV10": {"on_each_member's_sign": {"agree": 4, "disagree": 0}, "on_each_pair's_order": {"agree": 5, "disagree": 0, "too_close_to_tell": 1}, "mean_difference": -0.065, "mean_absolute_difference_as_percent_of_the_mean_size": 7.7, "mean_absolute_difference_in_changes_between_members_as_percent_of_their_mean_size": 7.8}}}]}